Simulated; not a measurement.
{"material": "amorphous Sr₃₉Si₃₂Al₂₉ oxide", "family": "silicate, aluminate and oxynitride glasses", "design": {"Al": 29, "Mg": 0, "Sr": 39, "La": 0, "Y": 0, "Sc": 0, "Ta": 0, "Ti": 0, "nitrogen": 0}, "nominal_atomic_percent": {"Sr": 15.82, "Si": 12.98, "Al": 11.77, "O": 59.43}, "method": "One small cell of this glass, which a learned potential quenched from the melt. r²SCAN in the DFT code relaxed the atoms without spin, in a cell whose volume the potential had set, and HSE06 was run on the result. A gap lies between a cell's highest filled and lowest empty levels at Γ, so tail and defect states count. The formation energy is from the elements' crystals and O₂ and N₂ molecules, with no correction. The quench is many orders of magnitude faster than any real melt's, and the glass has no hydrogen or pores, so a deposited film may be denser or lighter. This composition may crystallise or unmix when it is really melted.", "check_against_measurements": "None of these values has been checked against measurements.", "atoms_in_the_cell": {"Al": 10, "O": 48, "Si": 10, "Sr": 13}, "shows_crystalline_order": false, "formation_energy_ev_per_atom": -3.188, "r2scan_gap_ev": 4.36, "hse06_gap_ev": 5.403, "relaxation": {"converged": true, "steps": 8, "energy_change_ev": -0.111, "largest_force_left_ev_per_angstrom": 0.047}, "structure_from_the_learned_potential": {"cubic_cell_side_angstrom": 10.593, "positions_angstrom": {"Al": [[5.095, 6.176, 4.441], [0.005, 0.808, 3.748], [7.648, 3.098, 6.006], [10.341, 2.702, 9.71], [5.109, 4.362, 7.021], [3.297, 9.628, 0.143], [5.557, 1.303, 6.877], [5.919, 10.509, 9.717], [4.875, 1.729, 1.077], [8.775, 2.304, 1.682]], "O": [[4.665, 3.259, 0.189], [1.89, 4.125, 2.6], [4.633, 2.76, 6.431], [1.218, 2.848, 0.153], [10.035, 3.557, 1.947], [6.328, 0.918, 0.504], [0.421, 2.144, 8.059], [9.033, 1.031, 2.888], [8.695, 5.984, 5.209], [0.156, 1.345, 5.439], [4.386, 4.558, 8.624], [3.93, 7.268, 3.634], [3.35, 8.632, 6.65], [5.189, 2.218, 2.807], [6.406, 5.238, 10.297], [3.185, 8.817, 1.724], [5.225, 10.359, 6.019], [7.339, 9.87, 8.877], [4.472, 5.653, 6.004], [0.252, 9.687, 3.499], [5.318, 1.139, 8.583], [5.413, 4.802, 3.37], [9.368, 3.403, 6.266], [0.282, 8.446, 5.899], [4.814, 9.139, 9.927], [7.226, 1.47, 6.421], [2.779, 0.657, 6.456], [7.332, 3.347, 1.761], [6.867, 4.217, 7.125], [3.954, 5.92, 0.36], [7.259, 3.126, 4.299], [0.538, 6.983, 3.765], [1.142, 1.667, 2.697], [9.341, 4.087, 9.438], [9.894, 8.974, 9.225], [8.019, 8.202, 0.25], [6.421, 7.262, 4.912], [9.257, 1.658, 0.096], [0.258, 7.338, 0.481], [3.539, 0.764, 0.419], [3.348, 9.874, 4.234], [1.793, 9.166, 9.832], [7.848, 7.402, 8.281], [8.762, 8.418, 4.193], [1.307, 3.739, 5.967], [7.737, 6.47, 2.711], [5.551, 9.256, 2.829], [0.873, 6.96, 8.421]], "Si": [[0.211, 2.649, 6.471], [4.835, 4.815, 10.213], [6.286, 3.467, 3.043], [0.647, 7.963, 9.64], [3.605, 10.006, 5.871], [4.034, 8.862, 3.133], [8.244, 8.581, 9.282], [7.9, 6.976, 4.229], [1.032, 3.035, 1.779], [10.446, 8.337, 4.365]], "Sr": [[8.76, 5.702, 0.674], [3.102, 2.307, 8.925], [5.858, 7.415, 1.115], [3.056, 2.576, 4.472], [2.048, 6.69, 6.285], [9.723, 9.684, 1.203], [7.111, 2.909, 9.542], [5.7, 8.056, 7.3], [6.955, 0.157, 4.099], [10.306, 4.706, 4.122], [2.151, 6.477, 1.857], [0.801, 10.132, 7.411], [9.191, 5.642, 7.549]]}}, "structure_relaxed_by_dft": {"cubic_cell_side_angstrom": 10.593, "positions_angstrom": {"Al": [[5.101, 6.168, 4.416], [10.575, 0.811, 3.74], [7.633, 3.112, 5.982], [10.333, 2.709, 9.718], [5.091, 4.324, 6.99], [3.301, 9.648, 0.186], [5.574, 1.283, 6.853], [5.926, 10.513, 9.718], [4.898, 1.755, 1.09], [8.757, 2.289, 1.664]], "O": [[4.684, 3.276, 0.176], [1.887, 4.111, 2.585], [4.616, 2.722, 6.404], [1.218, 2.846, 0.151], [10.023, 3.535, 1.925], [6.338, 0.943, 0.487], [0.38, 2.145, 8.045], [9.007, 1.037, 2.895], [8.755, 6.074, 5.317], [0.127, 1.334, 5.441], [4.408, 4.548, 8.61], [3.913, 7.252, 3.645], [3.443, 8.562, 6.675], [5.203, 2.251, 2.816], [6.398, 5.268, 10.301], [3.146, 8.807, 1.748], [5.211, 10.358, 5.988], [7.302, 9.812, 8.839], [4.456, 5.605, 5.954], [0.248, 9.699, 3.475], [5.335, 1.14, 8.567], [5.453, 4.86, 3.282], [9.35, 3.413, 6.264], [0.33, 8.487, 5.862], [4.821, 9.153, 9.987], [7.226, 1.463, 6.339], [2.743, 0.58, 6.501], [7.332, 3.347, 1.721], [6.843, 4.192, 7.126], [3.937, 5.946, 0.324], [7.292, 3.238, 4.277], [0.5, 6.997, 3.728], [1.125, 1.661, 2.699], [9.345, 4.095, 9.463], [9.884, 8.996, 9.239], [8.018, 8.307, 0.333], [6.434, 7.242, 4.89], [9.277, 1.622, 0.09], [0.276, 7.31, 0.435], [3.547, 0.785, 0.453], [3.285, 9.816, 4.279], [1.791, 9.203, 9.857], [7.879, 7.316, 8.45], [8.752, 8.457, 4.223], [1.281, 3.717, 5.932], [7.9, 6.391, 2.783], [5.497, 9.265, 2.851], [0.877, 7.034, 8.366]], "Si": [[0.181, 2.651, 6.455], [4.834, 4.838, 10.207], [6.309, 3.502, 3.017], [0.665, 7.987, 9.624], [3.605, 9.956, 5.902], [3.988, 8.847, 3.156], [8.239, 8.586, 9.346], [7.941, 6.982, 4.275], [1.018, 3.03, 1.78], [10.449, 8.357, 4.345]], "Sr": [[8.741, 5.742, 0.633], [3.138, 2.283, 8.951], [5.842, 7.421, 1.128], [3.021, 2.515, 4.488], [2.061, 6.712, 6.24], [9.816, 9.744, 1.167], [7.112, 2.936, 9.53], [5.742, 7.965, 7.36], [6.989, 0.045, 4.121], [10.173, 4.725, 4.069], [2.152, 6.45, 1.841], [0.705, 10.162, 7.393], [9.259, 5.651, 7.592]]}}, "run_times": ["a learned potential's quench at 7 K/ps in LAMMPS, 4 melts to a run, 4 runs (397 to 404 atoms): 2,195 to 2,244 s each on 4 vCPUs (AMD EPYC).", "a learned potential's quench of 6 small cells in LAMMPS (81 atoms): 130 s on 4 vCPUs (AMD EPYC).", "r²SCAN relaxation, 6 runs (79 to 84 atoms): 24 to 47 s each on 16 vCPUs (AMD EPYC, Intel Xeon).", "r²SCAN single point, 6 runs (79 to 84 atoms): 6 to 15 s each on 16 vCPUs (AMD EPYC, Intel Xeon).", "HSE06 single point, 6 runs (79 to 84 atoms): 13 to 34 s each on 16 vCPUs (AMD EPYC, Intel Xeon)."]}